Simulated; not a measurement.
{"property": "wetting of a surface by a metal: the energies of its first pseudomorphic layers", "metal": "Zn", "substrate": "Pd(111)", "series": ["Whole layers on Pd(111), by the metal", "Whole layers of Zn, by the substrate"], "slab": "The slab was cut from the bulk crystal, and its lowest 2 atoms are held. Its cell has 8 atoms.", "method": "Plane-wave PAW DFT, with a dipole correction, a 17×17 k-mesh and 0.15 eV of Gaussian smearing, from which the energies are extrapolated to none. r²SCAN+rVV10 (cutoff 450 eV) chose the structures. PBEsol (420 eV), rev-vdW-DF2 (420 eV) and RPBE (420 eV) relaxed those again wherever they give a value, with no wider search. Each of these has its own lattice constant. In the DFT code each final energy had a search for lower electronic states with collinear spins, which doesn't try every magnetic order. There is no spin–orbit, zero-point or thermal term, and no vibrations were calculated. The free atom is in each method's lowest state, which needn't be the real atom's.", "search": "Each layer has one atom in the face's smallest cell. It was relaxed from each deep hollow of the best stack so far. Each method then relaxed the best again from a shifted start with no symmetry, while the other places may be saddles. The buried layer began as the first, with its atom and the substrate's top one swapped. The face's smallest cell allows nothing with a longer period, such as a slightly denser or looser layer, a dislocation, a ripple, or an alloy or antiferromagnetic order within a layer, any of which could lie lower. The clean face is unreconstructed too, which favours wetting where the real one reconstructs.", "definitions": "A layer's energy is the best stack's with it less the best without it, for each atom, over the unstrained bulk metal. If the first is negative, a whole layer is lower than large islands on this bare surface, so the metal wets it in equilibrium. If it's positive, this pseudomorphic layer alone doesn't wet.", "known_errors": "This method missed our own mark against measurements. In r²SCAN+rVV10 the first layer's sign gave the observed growth in 29 of 35 pairs, and wrongly said 'wets' in 1 and 'does not wet' in 5, while guessing that metals alone are wetted gets 29. Most of the latter misses are cobalt's. Real growth needn't be in equilibrium, and no nitride or carbide was among those pairs. On twelve of their own faces, metals' layers, which should be zero, were within 0.04 eV of it (about 1% of their cohesive energies). The smallest cell can hold a layer that isn't stable. Growing a stack layer by layer can miss a lower one. ", "doubts": ["Some of these results are doubtful; see the notes after them."], "layers'_energies_over_the_bulk_metal_eV": {"layer 1": {"r²SCAN+rVV10": -0.76, "PBEsol": -0.77, "rev-vdW-DF2": -0.76, "RPBE": -0.65}, "layer 2": {"r²SCAN+rVV10": -0.09, "PBEsol": -0.09, "rev-vdW-DF2": -0.09, "RPBE": -0.09}, "layer 3": {"r²SCAN+rVV10": -0.02, "PBEsol": -0.02, "rev-vdW-DF2": -0.01, "RPBE": -0.01}}, "agreement_on_the_sign": {"layer 1": "all 4 methods agree", "layer 2": "all 4 methods agree", "layer 3": "too close to tell, as a value is within 0.04 eV of zero"}, "first_layer's_change_of_the_surface_energy_J_per_m2": {"r²SCAN+rVV10": -1.85, "PBEsol": -1.89, "rev-vdW-DF2": -1.83, "RPBE": -1.53}, "first_layer's_binding_against_free_atoms_eV": {"r²SCAN+rVV10": 2.44, "PBEsol": 2.35, "rev-vdW-DF2": 1.86, "RPBE": 1.4}, "first_layer_buried_under_the_substrate's_top_layer_over_lying_on_it_eV": {"r²SCAN+rVV10": -0.46, "PBEsol": -0.43, "rev-vdW-DF2": -0.4, "RPBE": -0.47}, "free_atom's_unpaired_electrons": {"r²SCAN+rVV10": 0.0, "PBEsol": 0.0, "rev-vdW-DF2": 0.0, "RPBE": 0.0}, "bulk_metal_cohesive_energy_eV": {"r²SCAN+rVV10": 1.69, "PBEsol": 1.58, "rev-vdW-DF2": 1.1, "RPBE": 0.74}, "in_r²SCAN+rVV10": {"surface_cell_ang": [[2.751, 0.0], [1.375, 2.382]], "bulk_metal": "hcp, with a = 2.594 Å and c = 4.880 Å", "principal_strains_of_the_layers_percent": {"against its own hcp (0001)": [6.0, 6.0], "against fcc (111) at the same volume per atom": [1.2, 1.2]}, "clean_slab": {"work_function_eV": 5.26}, "with 1 layer": {"neighbours_beneath_from_the_first_layer_up": ["3 Pd at 2.58 Å, and straight above Pd at a depth of 6.58 Å"], "top_layer's_other_places_over_this_one_eV": {"3 Pd at 2.58 Å, and straight above Pd at a depth of 4.33 Å": 0.01}, "bader_charges_from_the_first_layer_up_e": [0.21], "Hirshfeld_moments_from_the_first_layer_up_muB": [0.0], "work_function_eV": 4.55, "atoms_ang": ["Pd 1.376 0.794 2.000", "Pd 2.751 1.588 4.246", "Pd 0.000 0.000 6.487", "Pd 1.376 0.794 8.736", "Pd 2.751 1.588 10.985", "Pd 0.000 0.000 13.237", "Pd 1.376 0.794 15.494", "Pd 2.751 1.588 17.783", "Zn 4.127 2.382 19.821"]}, "with 2 layers": {"neighbours_beneath_from_the_first_layer_up": ["3 Pd at 2.58 Å, and straight above Pd at a depth of 6.58 Å", "3 Zn at 2.77 Å, and straight above Pd at a depth of 4.29 Å"], "top_layer's_other_places_over_this_one_eV": {"3 Zn at 2.77 Å, and straight above Pd at a depth of 6.60 Å": 0.01}, "bader_charges_from_the_first_layer_up_e": [0.22, 0.0], "Hirshfeld_moments_from_the_first_layer_up_muB": [0.0, 0.0], "work_function_eV": 4.54, "atoms_ang": ["Pd 1.376 0.794 2.000", "Pd 2.751 1.588 4.246", "Pd 0.002 0.000 6.486", "Pd 1.380 0.793 8.735", "Pd 2.758 1.587 10.984", "Pd 0.009 -0.002 13.234", "Pd 1.387 0.792 15.494", "Pd 2.763 1.586 17.782", "Zn 4.139 2.380 19.809", "Zn 6.890 3.968 22.076"]}, "with 3 layers": {"neighbours_beneath_from_the_first_layer_up": ["3 Pd at 2.57 Å, and straight above Pd at a depth of 6.57 Å", "3 Zn at 2.70 Å, and straight above Pd at a depth of 4.21 Å", "3 Zn at 2.75 Å, and straight above Zn at a depth of 4.44 Å"], "top_layer's_other_places_over_this_one_eV": {"1 Zn at 2.76 Å and 2 Zn at 2.77 Å, and straight above Pd at a depth of 8.77 Å": 0.02}, "bader_charges_from_the_first_layer_up_e": [0.23, -0.03, 0.02], "Hirshfeld_moments_from_the_first_layer_up_muB": [0.0, 0.0, 0.01], "work_function_eV": 4.54, "atoms_ang": ["Pd 1.376 0.794 2.000", "Pd 2.751 1.588 4.246", "Pd 0.001 0.000 6.487", "Pd 1.377 0.794 8.736", "Pd 2.753 1.588 10.985", "Pd 0.004 -0.001 13.235", "Pd 1.380 0.793 15.496", "Pd 2.756 1.587 17.782", "Zn 4.132 2.381 19.807", "Zn 6.884 3.969 21.995", "Zn 8.260 4.763 24.246"]}, "with the buried layer": {"top_atoms_ang": ["Pd 0.000 0.000 13.247", "Pd 1.375 0.794 15.537", "Zn 2.751 1.588 17.559", "Pd 4.126 2.382 19.566"]}}, "notes_on_the_results": {"doubts": ["The program questioned the state or energy of the stack of 2 in r²SCAN+rVV10 (unconfirmed_state), the stack of 3 in r²SCAN+rVV10 (unconfirmed_state) and the buried layer in r²SCAN+rVV10 (unconfirmed_state).", "The clean slab is magnetic in r²SCAN+rVV10 and RPBE, which may be an artefact, and the energies there include whatever of that magnetism the metal quenches."]}, "run_times": ["r²SCAN+rVV10 relaxation of a bulk metal in the DFT code, 2 runs (1 to 2 atoms): 9 to 10 s each on 8 vCPUs (AMD EPYC).", "r²SCAN+rVV10 relaxation of a clean slab (8 atoms): 162 s on 16 vCPUs (AMD EPYC).", "r²SCAN+rVV10 relaxation of whole layers, with the search for lower states, in the DFT code, 8 runs (9 to 11 atoms): 407 to 743 s each on 8 vCPUs (AMD EPYC).", "r²SCAN+rVV10 relaxation of whole layers from a shifted start, with no symmetry, in the DFT code, 4 runs (9 to 11 atoms): 98 to 241 s each on 8 vCPUs (AMD EPYC).", "PBEsol relaxation of a bulk metal in the DFT code, 2 runs (1 to 2 atoms): 7 to 8 s each on 8 vCPUs (AMD EPYC).", "PBEsol relaxation of a clean slab (8 atoms): 14 s on 16 vCPUs (AMD EPYC).", "PBEsol relaxation of whole layers, with the search for lower states, in the DFT code, 4 runs (9 to 11 atoms): 234 to 289 s each on 8 vCPUs (AMD EPYC).", "PBEsol relaxation of whole layers from a shifted start, with no symmetry, in the DFT code, 4 runs (9 to 11 atoms): 45 to 150 s each on 8 vCPUs (AMD EPYC).", "rev-vdW-DF2 relaxation of a bulk metal in the DFT code, 2 runs (1 to 2 atoms): 9 to 12 s each on 8 vCPUs (AMD EPYC).", "rev-vdW-DF2 relaxation of a clean slab (8 atoms): 10 s on 16 vCPUs (AMD EPYC).", "rev-vdW-DF2 relaxation of whole layers, with the search for lower states, in the DFT code, 4 runs (9 to 11 atoms): 257 to 387 s each on 8 vCPUs (AMD EPYC).", "rev-vdW-DF2 relaxation of whole layers from a shifted start, with no symmetry, in the DFT code, 4 runs (9 to 11 atoms): 93 to 206 s each on 8 vCPUs (AMD EPYC).", "RPBE relaxation of a bulk metal in the DFT code, 2 runs (1 to 2 atoms): 8 to 12 s each on 8 vCPUs (AMD EPYC).", "RPBE relaxation of a clean slab (8 atoms): 8 s on 16 vCPUs (AMD EPYC).", "RPBE relaxation of whole layers, with the search for lower states, in the DFT code, 4 runs (9 to 11 atoms): 208 to 697 s each on 8 vCPUs (AMD EPYC).", "RPBE relaxation of whole layers from a shifted start, with no symmetry, in the DFT code, 4 runs (9 to 11 atoms): 59 to 146 s each on 8 vCPUs (AMD EPYC).", "r²SCAN+rVV10 single point of a clean slab, with the search for lower states, in the DFT code (8 atoms): 124 s on 16 vCPUs (AMD EPYC).", "r²SCAN+rVV10 states of a free atom in the DFT code (1 atoms): 23 s on 8 vCPUs (AMD EPYC).", "PBEsol single point of a clean slab, with the search for lower states, in the DFT code (8 atoms): 56 s on 16 vCPUs (AMD EPYC).", "PBEsol states of a free atom in the DFT code (1 atoms): 11 s on 8 vCPUs (AMD EPYC).", "rev-vdW-DF2 single point of a clean slab, with the search for lower states, in the DFT code (8 atoms): 54 s on 16 vCPUs (AMD EPYC).", "rev-vdW-DF2 states of a free atom in the DFT code (1 atoms): 14 s on 8 vCPUs (AMD EPYC).", "RPBE single point of a clean slab, with the search for lower states, in the DFT code (8 atoms): 65 s on 16 vCPUs (AMD EPYC).", "RPBE states of a free atom in the DFT code (1 atoms): 7 s on 8 vCPUs (AMD EPYC)."]}